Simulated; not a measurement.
{"series": "The (10-10) films of Os (hcp) with both faces ending in Os that, as cut, lies 0.79 Å above the next layer", "what_changes": "the thickness", "about": "These values are gathered from the members' own records, and the series may have further members that aren't given here. A pair of members is compared in the methods that have both. The methods disagree on it if two put it in opposite orders, each by more than any stated margin, and it's otherwise too close to tell if one is within that margin. Signs are counted likewise. A percentage is null where the mean size is within the margin. Agreement between methods doesn't show that they're right.", "quantities": [{"quantity": "the ballistic conductance per area along [1-210], in 1/(fΩ m²)", "methods_and_checks": ["Plane-wave DFT in VASP, for perfect, free-standing cuts through the crystal, relaxed in r²SCAN in their shortest repeat, and scaled to each other method's lattice. PBEsol+SOC has spin–orbit coupling. Sizes are nominal. The ballistic conductance counts the open channels at 300 K, and isn't a resistivity. It hasn't been checked against measurements."], "members": [{"member": "0.47 nm, of Os4", "r²SCAN": 1.42, "PBEsol": 1.45, "RPBE": 1.4, "PBEsol+SOC": 1.27}, {"member": "0.71 nm, of Os6", "note": "It has moments in r²SCAN, unlike the bulk in these runs. r²SCAN tends to overestimate a metal's moments, so they may be too large or spurious. The methods differ by over half on the largest moment, which is part of their spread.", "r²SCAN": 1.62, "PBEsol": 1.73, "RPBE": 1.68, "PBEsol+SOC": 1.41}, {"member": "1.19 nm, of Os10", "note": "It has moments in r²SCAN, unlike the bulk in these runs. r²SCAN tends to overestimate a metal's moments, so they may be too large or spurious. The methods differ by over half on the largest moment, which is part of their spread.", "r²SCAN": 1.32, "PBEsol": 1.3, "RPBE": 1.26, "PBEsol+SOC": 1.21}, {"member": "1.90 nm, of Os16", "note": "It has moments in r²SCAN, unlike the bulk in these runs. r²SCAN tends to overestimate a metal's moments, so they may be too large or spurious. The methods differ by over half on the largest moment, which is part of their spread.", "r²SCAN": 1.2, "PBEsol": 1.15, "RPBE": 1.13, "PBEsol+SOC": 1.09}, {"member": "3.09 nm, of Os26", "note": "It has moments in r²SCAN, unlike the bulk in these runs. r²SCAN tends to overestimate a metal's moments, so they may be too large or spurious. The methods differ by over half on the largest moment, which is part of their spread.", "r²SCAN": 1.14, "PBEsol": 1.13, "RPBE": 1.1, "PBEsol+SOC": 1.03}], "agreement": {"margin": 0.04, "all methods": {"on_each_member's_sign": {"agree": 5, "disagree": 0}, "on_each_pair's_order": {"agree": 9, "disagree": 0, "too_close_to_tell": 1}}, "PBEsol against r²SCAN": {"on_each_member's_sign": {"agree": 5, "disagree": 0}, "on_each_pair's_order": {"agree": 9, "disagree": 0, "too_close_to_tell": 1}, "mean_difference": 0.012, "mean_absolute_difference_as_percent_of_the_mean_size": 3.3, "mean_absolute_difference_in_changes_between_members_as_percent_of_their_mean_size": 31.4}, "RPBE against r²SCAN": {"on_each_member's_sign": {"agree": 5, "disagree": 0}, "on_each_pair's_order": {"agree": 9, "disagree": 0, "too_close_to_tell": 1}, "mean_difference": -0.026, "mean_absolute_difference_as_percent_of_the_mean_size": 3.7, "mean_absolute_difference_in_changes_between_members_as_percent_of_their_mean_size": 25.4}, "PBEsol+SOC against r²SCAN": {"on_each_member's_sign": {"agree": 5, "disagree": 0}, "on_each_pair's_order": {"agree": 10, "disagree": 0}, "mean_difference": -0.138, "mean_absolute_difference_as_percent_of_the_mean_size": 10.3, "mean_absolute_difference_in_changes_between_members_as_percent_of_their_mean_size": 20.3}}}, {"quantity": "the ballistic conductance per area along [0001], in 1/(fΩ m²)", "methods_and_checks": ["Plane-wave DFT in VASP, for perfect, free-standing cuts through the crystal, relaxed in r²SCAN in their shortest repeat, and scaled to each other method's lattice. PBEsol+SOC has spin–orbit coupling. Sizes are nominal. The ballistic conductance counts the open channels at 300 K, and isn't a resistivity. It hasn't been checked against measurements."], "members": [{"member": "0.47 nm, of Os4", "r²SCAN": 1.71, "PBEsol": 1.68, "RPBE": 1.64, "PBEsol+SOC": 1.16}, {"member": "0.71 nm, of Os6", "note": "It has moments in r²SCAN, unlike the bulk in these runs. r²SCAN tends to overestimate a metal's moments, so they may be too large or spurious. The methods differ by over half on the largest moment, which is part of their spread.", "r²SCAN": 1.24, "PBEsol": 1.47, "RPBE": 1.42, "PBEsol+SOC": 1.17}, {"member": "1.19 nm, of Os10", "note": "It has moments in r²SCAN, unlike the bulk in these runs. r²SCAN tends to overestimate a metal's moments, so they may be too large or spurious. The methods differ by over half on the largest moment, which is part of their spread.", "r²SCAN": 0.995, "PBEsol": 1.01, "RPBE": 0.998, "PBEsol+SOC": 0.846}, {"member": "1.90 nm, of Os16", "note": "It has moments in r²SCAN, unlike the bulk in these runs. r²SCAN tends to overestimate a metal's moments, so they may be too large or spurious. The methods differ by over half on the largest moment, which is part of their spread.", "r²SCAN": 0.994, "PBEsol": 0.938, "RPBE": 0.932, "PBEsol+SOC": 0.859}, {"member": "3.09 nm, of Os26", "note": "It has moments in r²SCAN, unlike the bulk in these runs. r²SCAN tends to overestimate a metal's moments, so they may be too large or spurious. The methods differ by over half on the largest moment, which is part of their spread.", "r²SCAN": 1.03, "PBEsol": 0.994, "RPBE": 0.987, "PBEsol+SOC": 0.912}], "agreement": {"margin": 0.04, "all methods": {"on_each_member's_sign": {"agree": 5, "disagree": 0}, "on_each_pair's_order": {"agree": 6, "disagree": 0, "too_close_to_tell": 4}}, "PBEsol against r²SCAN": {"on_each_member's_sign": {"agree": 5, "disagree": 0}, "on_each_pair's_order": {"agree": 7, "disagree": 0, "too_close_to_tell": 3}, "mean_difference": 0.0246, "mean_absolute_difference_as_percent_of_the_mean_size": 6.1, "mean_absolute_difference_in_changes_between_members_as_percent_of_their_mean_size": 37.1}, "RPBE against r²SCAN": {"on_each_member's_sign": {"agree": 5, "disagree": 0}, "on_each_pair's_order": {"agree": 7, "disagree": 0, "too_close_to_tell": 3}, "mean_difference": 0.0016, "mean_absolute_difference_as_percent_of_the_mean_size": 6.0, "mean_absolute_difference_in_changes_between_members_as_percent_of_their_mean_size": 33.7}, "PBEsol+SOC against r²SCAN": {"on_each_member's_sign": {"agree": 5, "disagree": 0}, "on_each_pair's_order": {"agree": 6, "disagree": 0, "too_close_to_tell": 4}, "mean_difference": -0.204, "mean_absolute_difference_as_percent_of_the_mean_size": 17.1, "mean_absolute_difference_in_changes_between_members_as_percent_of_their_mean_size": 59.1}}}, {"quantity": "the excess energy over the bulk and any surplus element, for the nominal surface, as a mean of both faces, in J/m²", "methods_and_checks": ["Plane-wave DFT in VASP, for perfect, free-standing cuts through the crystal, relaxed in r²SCAN in their shortest repeat, and scaled to each other method's lattice. PBEsol+SOC has spin–orbit coupling. Sizes are nominal. The ballistic conductance counts the open channels at 300 K, and isn't a resistivity. It hasn't been checked against measurements."], "members": [{"member": "0.47 nm, of Os4", "r²SCAN": 3.4, "PBEsol": 3.6, "RPBE": 2.96}, {"member": "0.71 nm, of Os6", "note": "It has moments in r²SCAN, unlike the bulk in these runs. r²SCAN tends to overestimate a metal's moments, so they may be too large or spurious. The methods differ by over half on the largest moment, which is part of their spread.", "r²SCAN": 3.62, "PBEsol": 3.81, "RPBE": 3.15}, {"member": "1.19 nm, of Os10", "note": "It has moments in r²SCAN, unlike the bulk in these runs. r²SCAN tends to overestimate a metal's moments, so they may be too large or spurious. The methods differ by over half on the largest moment, which is part of their spread.", "r²SCAN": 3.64, "PBEsol": 3.84, "RPBE": 3.18}, {"member": "1.90 nm, of Os16", "note": "It has moments in r²SCAN, unlike the bulk in these runs. r²SCAN tends to overestimate a metal's moments, so they may be too large or spurious. The methods differ by over half on the largest moment, which is part of their spread.", "r²SCAN": 3.65, "PBEsol": 3.85, "RPBE": 3.19}, {"member": "3.09 nm, of Os26", "note": "It has moments in r²SCAN, unlike the bulk in these runs. r²SCAN tends to overestimate a metal's moments, so they may be too large or spurious. The methods differ by over half on the largest moment, which is part of their spread.", "r²SCAN": 3.65, "PBEsol": 3.85, "RPBE": 3.19}], "agreement": {"margin": 0.03, "all methods": {"on_each_member's_sign": {"agree": 5, "disagree": 0}, "on_each_pair's_order": {"agree": 4, "disagree": 0, "too_close_to_tell": 6}}, "PBEsol against r²SCAN": {"on_each_member's_sign": {"agree": 5, "disagree": 0}, "on_each_pair's_order": {"agree": 4, "disagree": 0, "too_close_to_tell": 6}, "mean_difference": 0.198, "mean_absolute_difference_as_percent_of_the_mean_size": 5.5, "mean_absolute_difference_in_changes_between_members_as_percent_of_their_mean_size": 3.8}, "RPBE against r²SCAN": {"on_each_member's_sign": {"agree": 5, "disagree": 0}, "on_each_pair's_order": {"agree": 4, "disagree": 0, "too_close_to_tell": 6}, "mean_difference": -0.458, "mean_absolute_difference_as_percent_of_the_mean_size": 12.8, "mean_absolute_difference_in_changes_between_members_as_percent_of_their_mean_size": 11.3}}}]}